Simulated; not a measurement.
{"property": "how strain changes a point defect's energies", "host": "zircon-type ZrSiO4", "formula": "ZrSiO4", "defect": "La on a site of Zr paired with N on a site of O", "symbol": "La_Zr–N_O", "method": "Plane-wave PAW DFT, in a supercell of 180 sites with one k-point away from Γ, Gaussian smearing of 0.01 eV and no symmetry, at 0 K and without vibrations, dispersion or spin–orbit coupling. Each charge starts from its own lowest site, structure and spin, which a search of many sites, rebonded shapes and random moves had found in r²SCAN and HSE06, without strain and with an older build. HSE06 relaxed the atoms to 0.005 eV/Å without strain, and to 0.01 at each strain of the series. DD-r²SCAN and r²SCAN each moved the atoms again, without strain. Each method has its own lattice and elastic constants, and its cutoff's middle is 510 eV in HSE06, 570 eV in DD-r²SCAN and 570 eV in r²SCAN. DD-r²SCAN is a dielectric-dependent global hybrid on r²SCAN, whose 25.7% of exact exchange is the inverse of r²SCAN's optical permittivity. Each relaxed cell was searched for lower electronic states, with an open shell's net spin held. A strained one starts from the unstrained structure and magnetic order, so another form may come lower under strain. Dipoles come from the stress less the perfect supercell's, averaged over the defect's own symmetry. Charged formation energies have Kumagai and Oba's correction, with r²SCAN's static permittivity and its slope in the strain. Their dipoles take the band edge's own slope, in place of the program's estimated offset.", "known_error": "Against measurements, and as a share of their mean size, HSE06 missed the volumes of 12 dopants in Si, Ge, GaAs and diamond by 20% on average, the pressure shifts of 16 levels in Si, Ge, GaAs and InP by 19%, and the traceless dipoles of 6 defects in Si and diamond by 26%, with every clear sign right. Most of those levels' shifts are largely the band's own. No other host was checked, and so no oxide or nitride.", "definitions": "Strain and stress are positive in tension. The conventional cell's a lies along x and its b in the plane of x and y, and tensors are listed as xx, yy, zz, yz, xz and xy. The elastic dipole is minus the formation energy's slope in the strain, with the atoms' chemical potentials fixed. The relaxation volume is that energy's slope in the pressure, where 1 Å³ is 6.24 meV/GPa. It's the crystal's change of volume at a fixed number of sites. An atom's listed neighbours are only its nearest, and may leave out bonds that are over about a tenth longer. A charged defect's values depend on where its electrons go, and have the Fermi level tied to the valence band's top unless they name the conduction band. Where a strain splits either edge, dipoles and slopes take its mean, while the series takes the highest valence state and the lowest conduction one. Under biaxial strain the crystal is a film on the named plane with a free face, and under uniaxial stress a bar along the named direction with free sides, both by linear elasticity. Slopes are for the printed orientation under each equivalent plane or direction. The series takes at each sign the one that lowers the energy most, as if the defect could turn. Each charge is oriented and turned by itself, so the difference of two charges' printed slopes needn't be a level's. The values hold only for the printed form and its copies under the host's symmetry. Any form on an unlike site or along an unlike bond wasn't strained, though it can lie close in energy and have slopes of the other sign.", "notes": ["At the charge 0: Another spin lay close in the search, so the spin is uncertain.", "At the charge -1: In the search this pair lay above its separated parts at every Fermi level, so it isn't bound, and would last only while they can't move.", "At the charge -2: In the search this pair lay above its separated parts at every Fermi level, so it isn't bound, and would last only while they can't move.", "By the search it can also take the charge +1, +3, +4 and +5, at which it wasn't strained.", "All the methods share a supercell and k-point that needn't have the host's symmetry. Where an unpaired electron has nearly equal orbitals to choose from, that can pick one or turn the dipole."], "host_crystal": {"space_group": "I4_1/amd", "a_b_c_Å": {"HSE06": [6.616, 6.616, 5.966], "DD-r²SCAN": [6.585, 6.585, 5.952], "r²SCAN": [6.623, 6.623, 5.988]}, "volume_per_atom_Å3": {"HSE06": 10.88, "DD-r²SCAN": 10.75, "r²SCAN": 10.94}, "bulk_modulus_GPa": {"HSE06": 223, "DD-r²SCAN": 238, "r²SCAN": 223}, "elastic_constants_in_HSE06_GPa": {"C11": 415, "C12": 65, "C13": 156, "C33": 491, "C44": 111, "C66": 50}, "band_gap_eV": {"HSE06": 6.49, "DD-r²SCAN": 7.79, "r²SCAN": 5.24}, "gap_under_pressure_meV_per_GPa": {"HSE06": 27.5, "DD-r²SCAN": 26.8, "r²SCAN": 27.6}, "dipole_to_add_per_unit_charge_for_the_conduction_band_in_HSE06_eV": [6.3, 6.3, 5.6, 0.0, 0.0, 0.0]}, "states": [{"charge": 0, "net_spin_μB": 2, "structure_in_HSE06": {"point_group_within_0.04_Å": "m", "in_words": "One N has 1 Si at 1.78 Å and 1 Zr at 2.28 Å, and lies 0.34 Å from a site of O, which in the perfect crystal has 3 neighbours at a mean 2.01 Å. One La has 7 O at 2.30 to 2.46 Å, 1 N at 2.66 Å, 1 Si at 3.01 Å and 1 Si at 3.20 Å, and lies on a site of Zr, which in the perfect crystal has 8 neighbours at a mean 2.20 Å. The largest moments, in μB, are 1.49 on N.", "nearest_atoms_Å": ["La -0.69 0.00 -1.14", "N 0.68 0.00 1.14", "Si -0.85 0.00 2.05", "Zr 2.83 0.00 0.36", "O -2.96 0.01 -1.47", "O -0.64 -2.27 -0.69", "O -0.62 2.27 -0.69", "O 1.64 -0.01 -1.44", "O -0.67 1.29 -3.18", "O -0.67 -1.29 -3.18", "O -1.98 0.00 0.95", "Si -0.67 0.00 -4.15"]}, "Bader_charges_and_volumes_in_HSE06": "N -0.90 e and 14.0 Å³; La +2.26 e and 15.7 Å³; the perfect host's O -1.53 e and 13.3 Å³; the perfect host's Si +3.30 e and 2.8 Å³; the perfect host's Zr +2.81 e and 9.5 Å³", "elastic_dipole_eV": {"HSE06": [30.7, 24.9, 28.0, 0.0, -1.4, 0.0], "DD-r²SCAN": [33.2, 26.3, 29.3, 0.0, -1.4, 0.0], "r²SCAN": [29.7, 25.1, 27.5, 0.0, -1.6, 0.0]}, "relaxation_volume_Å3": {"HSE06": 20.0, "DD-r²SCAN": 19.9, "r²SCAN": 19.7}, "slopes_of_the_formation_energy": {"meV_per_%_of_biaxial_strain": {"(0 0 1)": {"HSE06": -378, "DD-r²SCAN": -409, "r²SCAN": -372}}, "meV_per_%_of_strain_under_uniaxial_stress": {"[1 0 0]": {"HSE06": -211, "DD-r²SCAN": -231, "r²SCAN": -201}, "[0 1 0]": {"HSE06": -150, "DD-r²SCAN": -158, "r²SCAN": -154}}}}, {"charge": -1, "net_spin_μB": 1, "structure_in_HSE06": {"point_group_within_0.04_Å": "1", "in_words": "One N has 1 Si at 1.70 Å and 1 Zr at 2.15 Å, and lies 0.26 Å from a site of O, which in the perfect crystal has 3 neighbours at a mean 2.01 Å. One La has 7 O at 2.31 to 2.48 Å, 1 N at 2.52 Å and 2 Si at 3.05 to 3.08 Å, and lies on a site of Zr, which in the perfect crystal has 8 neighbours at a mean 2.20 Å. The largest moments, in μB, are 0.73 on N.", "nearest_atoms_Å": ["La -0.67 -0.02 -1.07", "N 0.67 0.02 1.06", "Si -0.74 -0.05 2.01", "Zr 2.71 -0.04 0.41", "O -0.68 2.27 -0.70", "O 1.63 -0.06 -1.46", "O -0.66 -2.31 -0.68", "O -2.96 -0.03 -1.44", "O -0.67 1.26 -3.16", "O -0.67 -1.33 -3.15", "O -2.00 -0.07 1.02", "Si -0.67 -0.04 -4.12"]}, "Bader_charges_and_volumes_in_HSE06": "N -1.47 e and 15.1 Å³; La +2.24 e and 15.6 Å³", "elastic_dipole_eV": {"HSE06": [28.9, 25.9, 29.2, -0.9, -1.3, -0.2], "DD-r²SCAN": [30.7, 27.4, 30.7, -1.0, -1.3, -0.2], "r²SCAN": [28.0, 25.9, 28.9, -1.0, -1.4, -0.2]}, "relaxation_volume_Å3": {"HSE06": 20.0, "DD-r²SCAN": 19.7, "r²SCAN": 19.6}, "relaxation_volume_with_the_Fermi_level_at_the_conduction_band_Å3": {"HSE06": 15.6, "DD-r²SCAN": 15.4, "r²SCAN": 15.2}, "slopes_of_the_formation_energy": {"meV_per_%_of_biaxial_strain": {"(0 0 1)": {"HSE06": -363, "DD-r²SCAN": -386, "r²SCAN": -354}}, "meV_per_%_of_strain_under_uniaxial_stress": {"[1 0 0]": {"HSE06": -189, "DD-r²SCAN": -201, "r²SCAN": -180}, "[0 1 0]": {"HSE06": -158, "DD-r²SCAN": -166, "r²SCAN": -158}}}}, {"charge": -2, "net_spin_μB": 0, "structure_in_HSE06": {"point_group_within_0.1_Å": "m", "in_words": "One N has 1 Si at 1.64 Å and 1 Zr at 1.96 Å, and lies 0.20 Å from a site of O, which in the perfect crystal has 3 neighbours at a mean 2.01 Å. One La has 7 O at 2.32 to 2.50 Å, 1 N at 2.41 Å and 2 Si at 3.01 to 3.08 Å, and lies on a site of Zr, which in the perfect crystal has 8 neighbours at a mean 2.20 Å.", "nearest_atoms_Å": ["La -0.65 0.00 -1.02", "N 0.65 0.00 1.02", "Si -0.68 0.00 1.99", "Zr 2.53 0.00 0.47", "O 1.62 -0.01 -1.49", "O -0.72 -2.31 -0.70", "O -0.70 2.31 -0.70", "O -2.97 0.01 -1.43", "O -2.02 0.00 1.06", "O -0.68 1.29 -3.15", "O -0.68 -1.30 -3.15", "Si -0.68 0.00 -4.10"]}, "Bader_charges_and_volumes_in_HSE06": "N -1.97 e and 15.8 Å³; La +2.22 e and 15.6 Å³", "elastic_dipole_eV": {"HSE06": [29.3, 28.8, 34.8, 0.0, -1.5, 0.0], "DD-r²SCAN": [30.6, 30.2, 36.5, 0.0, -1.5, 0.0], "r²SCAN": [28.9, 28.4, 34.8, 0.0, -1.4, 0.0]}, "relaxation_volume_Å3": {"HSE06": 21.7, "DD-r²SCAN": 21.3, "r²SCAN": 21.5}, "relaxation_volume_with_the_Fermi_level_at_the_conduction_band_Å3": {"HSE06": 12.9, "DD-r²SCAN": 12.7, "r²SCAN": 12.7}, "slopes_of_the_formation_energy": {"meV_per_%_of_biaxial_strain": {"(0 0 1)": {"HSE06": -360, "DD-r²SCAN": -377, "r²SCAN": -350}}, "meV_per_%_of_strain_under_uniaxial_stress": {"[1 0 0]": {"HSE06": -175, "DD-r²SCAN": -182, "r²SCAN": -170}, "[0 1 0]": {"HSE06": -170, "DD-r²SCAN": -177, "r²SCAN": -165}}}}], "levels": [{"transition": "(0/-1)", "above_the_valence_band_eV": {"HSE06": 2.07, "DD-r²SCAN": 2.77, "r²SCAN": 1.29}, "growth_of_its_distance_from_the_valence_band_meV_per_GPa": {"HSE06": 0, "DD-r²SCAN": -1, "r²SCAN": 0}, "growth_of_its_distance_from_the_conduction_band_meV_per_GPa": {"HSE06": 28, "DD-r²SCAN": 28, "r²SCAN": 28}}, {"transition": "(-1/-2)", "above_the_valence_band_eV": {"HSE06": 2.92, "DD-r²SCAN": 3.76, "r²SCAN": 2.12}, "growth_of_its_distance_from_the_valence_band_meV_per_GPa": {"HSE06": 11, "DD-r²SCAN": 10, "r²SCAN": 12}, "growth_of_its_distance_from_the_conduction_band_meV_per_GPa": {"HSE06": 17, "DD-r²SCAN": 17, "r²SCAN": 16}}], "agreement_of_the_methods": "Each of the defect's volumes and slopes has 3 methods. Of the 17 that aren't close to zero, they agree on every sign, and their range is a median 6% of the largest size. They agree on the order of the charges' volumes.", "series_in_HSE06": {"hydrostatic_pressure": {"volume_change_%": [-1.5, 0.0, 1.5], "pressure_GPa": [3.49, 0.0, -3.21], "band_gap_eV": [6.585, 6.493, 6.4], "charge_0": {"change_in_formation_energy_meV": [423, 0, -411], "mean_distance_from_N_to_its_1_nearest_Si_Å": [1.776, 1.784, 1.792], "mean_distance_from_La_to_its_7_nearest_O_Å": [2.35, 2.364, 2.377]}, "charge_-1": {"change_in_formation_energy_meV": [422, 0, -413], "mean_distance_from_N_to_its_1_nearest_Si_Å": [1.69, 1.696, 1.703], "mean_distance_from_La_to_its_7_nearest_O_Å": [2.37, 2.384, 2.398]}, "charge_-2": {"change_in_formation_energy_meV": [458, 0, -454], "mean_distance_from_N_to_its_1_nearest_Si_Å": [1.635, 1.641, 1.648], "mean_distance_from_La_to_its_7_nearest_O_Å": [2.388, 2.402, 2.416]}, "(0/-1)_above_the_valence_band_eV": [2.065, 2.065, 2.063], "(-1/-2)_above_the_valence_band_eV": [2.96, 2.924, 2.884]}, "biaxial_strain_on_(0 0 1)": {"strain_%": [-2.0, -1.0, 0.0, 1.0, 2.0], "stress_GPa": [-8.5, -4.03, 0.0, 3.61, 6.8], "volume_change_per_unit_strain": 1.37, "band_gap_eV": [6.677, 6.583, 6.493, 6.401, 6.307], "rise_of_the_valence_top_beyond_its_mean_slope_meV": [0, 2, 0, 2, 7], "charge_0": {"change_in_formation_energy_meV": [810, 392, 0, -364, -698], "mean_distance_from_N_to_its_1_nearest_Si_Å": [1.766, 1.775, 1.784, 1.792, 1.8], "mean_distance_from_La_to_its_7_nearest_O_Å": [2.341, 2.352, 2.364, 2.376, 2.388]}, "charge_-1": {"change_in_formation_energy_meV": [777, 374, 0, -352, -679], "mean_distance_from_N_to_its_1_nearest_Si_Å": [1.685, 1.691, 1.696, 1.701, 1.706], "mean_distance_from_La_to_its_7_nearest_O_Å": [2.36, 2.372, 2.384, 2.396, 2.408]}, "charge_-2": {"change_in_formation_energy_meV": [765, 368, 0, -355, -690], "mean_distance_from_N_to_its_1_nearest_Si_Å": [1.63, 1.636, 1.641, 1.647, 1.652], "mean_distance_from_La_to_its_7_nearest_O_Å": [2.381, 2.391, 2.402, 2.413, 2.424]}, "(0/-1)_above_the_valence_band_eV": [2.032, 2.047, 2.065, 2.076, 2.084], "(-1/-2)_above_the_valence_band_eV": [2.913, 2.918, 2.924, 2.922, 2.913]}, "uniaxial_stress_along_[1 0 0]_unless_another_is_named": {"strain_%": [-1.0, 0.0, 1.0], "stress_GPa": [-3.79, 0.0, 3.49], "volume_change_per_unit_strain": 0.65, "band_gap_eV": [6.536, 6.493, 6.449], "charge_0": {"direction": ["[0 1 0]", null, "[1 0 0]"], "change_in_formation_energy_meV": [156, 0, -206], "mean_distance_from_N_to_its_1_nearest_Si_Å": [1.784, 1.784, 1.792], "mean_distance_from_La_to_its_7_nearest_O_Å": [2.358, 2.364, 2.369]}, "charge_-1": {"direction": ["[0 1 0]", null, "[1 0 0]"], "change_in_formation_energy_meV": [163, 0, -185], "mean_distance_from_N_to_its_1_nearest_Si_Å": [1.695, 1.696, 1.7], "mean_distance_from_La_to_its_7_nearest_O_Å": [2.378, 2.384, 2.389]}, "charge_-2": {"direction": ["[0 1 0]", null, "[1 0 0]"], "change_in_formation_energy_meV": [172, 0, -174], "mean_distance_from_N_to_its_1_nearest_Si_Å": [1.639, 1.641, 1.645], "mean_distance_from_La_to_its_7_nearest_O_Å": [2.396, 2.402, 2.407]}, "(0/-1)_above_the_valence_band_eV": [2.072, 2.065, 2.086], "(-1/-2)_above_the_valence_band_eV": [2.934, 2.924, 2.936]}}, "run_times": ["HSE06 relaxation and search for lower states of the perfect supercell, in the DFT code (180 atoms): 40 s on one H100.", "HSE06 relaxation and search for lower states, in the DFT code, 3 runs (180 atoms): 39 to 57 s each on one H100.", "HSE06 relaxations and searches for lower states under strain of the perfect supercell, in the DFT code, 4 runs (180 atoms): 57 to 122 s each on one H200.", "HSE06 relaxations and searches for lower states under strain, in the DFT code, 3 runs (180 atoms): 242 to 374 s each on one H100.", "DD-r²SCAN relaxation and search for lower states of the perfect supercell, in the DFT code (180 atoms): 60 s on one H100.", "DD-r²SCAN relaxation and search for lower states, in the DFT code, 3 runs (180 atoms): 57 to 70 s each on one H100.", "r²SCAN relaxation and search for lower states of the perfect supercell, in the DFT code (180 atoms): 416 s on 8 vCPUs (AMD EPYC).", "r²SCAN relaxation and search for lower states, in the DFT code, 3 runs (180 atoms): 322 to 676 s each on 8 vCPUs (AMD EPYC 9755)."]}